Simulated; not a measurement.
{"property": "segregation of a dopant, solute or vacancy to a planar fault", "host": "Ti", "host_structure": "hcp", "fault": "top of the slip by 1/3[-1 2 -1 0] on (1 0 -1 0)", "guest": "a vacancy of Ti", "series": ["Guests on sites of Ti at the top of the slip by 1/3[-1 2 -1 0] on (1 0 -1 0) in hcp Ti"], "definition": "A segregation energy is that of the cell with the guest at a site, less that with it at the reference, 11.1 Å from the fault's middle. A negative one means that the fault binds the guest. The crystal has slipped by 0.35 of the vector, where its energy is highest, so a negative one lowers the barrier to slip.", "method": "r²SCAN, with plane waves and PAW, in a fixed periodic cell of 144 sites, in which the faults lie 23 Å apart and the guest 11.0 Å from its images. The learned potential PET-MAD, which knows no charge, relaxed 15 starts, with the guest or its neighbours pushed off each site. r²SCAN relaxed every atom, from each ideal site, keeping each start's symmetry, with each atomic plane's centre held sideways. The plane waves faded out smoothly about a cutoff of 360 eV, with Gaussian smearing of 0.2 eV, and energies are taken to zero width. It was relaxed on 3×3×1 k-points, and its energy is on 6×6×2. The DFT code's search for lower electronic states ran on each final structure, on the coarser mesh, and included magnetic ones. PBEsol and RPBE repeated the main sites as single points on r²SCAN's structures, at 330 and 330 eV. The structures were scaled by 0.989 for PBEsol and 1.011 for RPBE, which brings the pure host to that functional's own volume. There is no spin–orbit coupling, and no vibration or temperature. Neighbours are listed out to 3.51 Å, or to 1.22 times the nearest one's distance if that is more.", "known_errors": "These segregation energies haven't been checked against measurements. Wider or longer cells, or denser k-meshes, moved the energies of ten substitutional solutes in nonmagnetic elemental metals by 0.005 eV (5%) on average, and at most by 0.02. Larger cells weren't tried in compounds. A search with three times the starts and no symmetry changed one of 13 cases drawn at random, none of them an interstitial, by over 0.01 eV. That was Ni in TiN, by 0.06, which can leave its site in several directions. A metal's expansion is an estimate, corrected by the finer mesh's stress and a guessed stiffness, and can differ by 0.05 Å from its relaxed structure's.", "doubts": ["Some of these results are doubtful; see the notes after them."], "segregation_energy_on_the_site_nearest_the_fault's_middle_eV": {"PBEsol": -0.564, "RPBE": -0.555}, "sites": [{"height_ang": -0.81, "segregation_energy_eV": {"PBEsol": -0.564, "RPBE": -0.555}, "r2SCAN": {"without_the_guest": {"neighbours_ang": "1 Ti at 2.703, 6 Ti at 2.935, 2 Ti at 2.994, 2 Ti at 3.014, 2 Ti at 3.416", "moment_muB": -0.44}, "neighbours_ang": "1 Ti at 0.593, 2 Ti at 2.809, 2 Ti at 2.890, 1 Ti at 2.936, 1 Ti at 2.950, 1 Ti at 2.979, 1 Ti at 2.984, 2 Ti at 3.153, 2 Ti at 3.397"}}, {"height_ang": -1.85, "segregation_energy_eV": {"PBEsol": -0.5, "RPBE": -0.489}, "r2SCAN": {"without_the_guest": {"neighbours_ang": "1 Ti at 2.703, 2 Ti at 2.801, 2 Ti at 2.898, 6 Ti at 2.935", "moment_muB": 0.41}, "neighbours_ang": "1 Ti at 2.223, 2 Ti at 2.555, 1 Ti at 2.813, 1 Ti at 2.879, 1 Ti at 2.906, 1 Ti at 2.940, 2 Ti at 2.970, 2 Ti at 2.995"}}, {"height_ang": -3.42, "r2SCAN": {"without_the_guest": {"neighbours_ang": "2 Ti at 2.801, 4 Ti at 2.898, 2 Ti at 2.936, 2 Ti at 2.957, 2 Ti at 2.994", "moment_muB": 0.0}, "neighbours_ang": "2 Ti at 2.714, 2 Ti at 2.853, 2 Ti at 2.875, 1 Ti at 2.942, 2 Ti at 2.963, 1 Ti at 2.975, 1 Ti at 2.986, 1 Ti at 3.027"}}, {"height_ang": -9.42, "r2SCAN": {"without_the_guest": {"neighbours_ang": "2 Ti at 2.866, 4 Ti at 2.879, 6 Ti at 2.936", "moment_muB": -0.01}, "neighbours_ang": "2 Ti at 2.813, 4 Ti at 2.853, 3 Ti at 2.932, 1 Ti at 2.935, 2 Ti at 2.944"}}, {"height_ang": 11.1, "role": "the reference", "stands_at_eV": 0.0, "r2SCAN": {"without_the_guest": {"neighbours_ang": "2 Ti at 2.866, 4 Ti at 2.876, 4 Ti at 2.936, 2 Ti at 2.943", "moment_muB": -0.0}, "neighbours_ang": "2 Ti at 2.814, 4 Ti at 2.844, 2 Ti at 2.933, 4 Ti at 2.944"}}], "clean_fault_r2SCAN": {"energy_mJ_per_m2": 294, "expansion_along_the_normal_ang": 0.18, "volume_for_each_site_ang3": 17.45}, "perfect_crystal_r2SCAN": {"space_group": "P6_3/mmc (194)", "unstrained_cell_to_which_the_indices_refer": {"a_ang": 2.936, "b_ang": 2.936, "c_ang": 4.639, "alpha": 90.0, "beta": 90.0, "gamma": 120.0}, "bulk_modulus_at_fixed_shape_and_sites_GPa": 117}, "structures_r2SCAN": {"about": "The atoms are those nearest the guest, in Å from it, with z along the fault's normal.", "cell_ang": [[5.872, -9.278, 0.0], [5.872, 9.278, 0.0], [0.44, 0.0, 23.067]], "at_a_height_of_-0.81_ang": ["Ti 0.207 0.000 0.556", "Ti -1.406 2.220 -0.992", "Ti -1.406 -2.220 -0.992", "Ti 1.448 2.279 -1.028", "Ti 1.448 -2.279 -1.028", "Ti -2.936 0.000 0.059", "Ti 1.407 0.000 -2.593", "Ti 2.978 0.000 -0.047", "Ti -1.420 0.000 -2.625", "Ti -1.098 2.456 1.645", "Ti -1.098 -2.456 1.645", "Ti 1.929 2.295 1.598", "Ti 1.929 -2.295 1.598", "Ti -2.312 0.000 2.715", "Ti 3.278 0.000 2.668", "Ti 0.001 2.330 -3.534", "Ti 0.001 -2.330 -3.534", "Ti 0.445 2.084 4.057", "Ti 0.445 -2.084 4.057", "Ti 0.000 4.632 -0.034", "Ti 0.000 -4.632 -0.034", "Ti -3.920 -2.308 1.696", "Ti -3.920 2.308 1.696", "Ti -4.409 -2.307 -0.982", "Ti -4.409 2.307 -0.982", "Ti -4.369 0.000 -2.599", "Ti 4.387 0.000 -2.605", "Ti -2.933 -2.317 -3.493", "Ti -2.933 2.317 -3.493", "Ti 2.932 2.311 -3.518"], "at_the_reference": ["Ti 0.000 -2.263 -1.672", "Ti 0.000 2.263 -1.672", "Ti -1.468 -2.278 0.859", "Ti -1.468 2.278 0.859", "Ti 1.469 -2.280 0.859", "Ti 1.469 2.280 0.859", "Ti 1.422 0.000 2.564", "Ti -1.424 0.000 2.566", "Ti -1.519 0.000 -2.520", "Ti 1.519 0.000 -2.521", "Ti 2.944 0.000 -0.056", "Ti -2.944 0.000 -0.055", "Ti 2.934 -2.345 -1.684", "Ti 2.934 2.345 -1.684", "Ti -2.934 -2.344 -1.684", "Ti -2.934 2.344 -1.684", "Ti 0.000 -2.339 3.403", "Ti 0.000 2.339 3.403", "Ti 0.000 4.535 -0.007", "Ti 0.000 -4.535 -0.007", "Ti -1.470 -2.312 -4.210", "Ti -1.470 2.312 -4.210", "Ti 1.470 -2.313 -4.209", "Ti 1.470 2.313 -4.209", "Ti 2.927 -2.317 3.398", "Ti 2.927 2.317 3.398", "Ti -2.927 -2.317 3.398", "Ti -2.927 2.317 3.398", "Ti 4.379 0.000 2.513", "Ti -4.379 0.000 2.514"]}, "notes_on_the_results": {"doubts": ["An atom moved by 2.1 Å, so a defect has left the site by which it's listed.", "In PBEsol the largest moments at the main sites are 0, 0 and 0 μB, unlike r²SCAN's, so its energies are of another magnetic state.", "In RPBE the largest moments at the main sites are 0, 0 and 0 μB, unlike r²SCAN's, so its energies are of another magnetic state.", "r²SCAN gave the host's atoms moments of up to 1.03 μB, though it isn't a magnet, and magnetised the fault even without a guest. It tends to overstate metals' magnetism."]}, "run_times": ["r²SCAN relaxation of the perfect crystal, in the DFT code (2 atoms): 17 s on 8 vCPUs (AMD EPYC).", "r²SCAN single points of the perfect crystal, in the DFT code (18 atoms): 259 s on 8 vCPUs (AMD EPYC).", "r²SCAN relaxations and single points along a slip, in the DFT code, 2 runs (18 atoms): 1,032 to 3,156 s each on 16 vCPUs (AMD EPYC).", "a search of a guest's sites and forms on the learned potential PET-MAD (144 atoms): 60 s on 16 vCPUs (AMD EPYC).", "r²SCAN runs of the wide cell without a guest, in the DFT code, 2 runs (144 atoms): 104 to 595 s each on 16 vCPUs (AMD EPYC).", "r²SCAN relaxation and single point of a guest at one site, in the DFT code, 5 runs (143 atoms): 6,247 to 18,907 s each on 32 vCPUs (AMD EPYC, AMD EPYC 9755, Intel Xeon).", "PBEsol search for the perfect crystal's volume, in the DFT code (2 atoms): 5 s on 8 vCPUs (AMD EPYC).", "PBEsol single points on r²SCAN's structures, in the DFT code, 3 runs (143 atoms): 645 to 3,033 s each on 16 vCPUs (AMD EPYC, AMD EPYC 9755, Intel Xeon).", "RPBE search for the perfect crystal's volume, in the DFT code (2 atoms): 7 s on 8 vCPUs (AMD EPYC).", "RPBE single points on r²SCAN's structures, in the DFT code, 3 runs (143 atoms): 3,598 to 6,590 s each on 16 vCPUs (Intel Xeon)."]}